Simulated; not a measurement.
{"series": "Ordered monolayers: R = octyl; bare Cu₂O(111); 4.84 molecules per nm²", "what_changes": "the head", "about": "These values are gathered from the members' own records, and the series may have further members that aren't given here. A pair of members is compared in the methods that have both. The methods disagree on it if two put it in opposite orders, each by more than any stated margin, and it's otherwise too close to tell if one is within that margin. Signs are counted likewise. A percentage is null where the mean size is within the margin. Agreement between methods doesn't show that they're right.", "quantities": [{"quantity": "the energy of the equation, per molecule, in eV", "methods_and_checks": ["Plane-wave PAW DFT in VASP 6.6.1, at 0 K with no vibrations. rev-vdW-DF2 relaxed the structures, and r²SCAN+rVV10, optB88-vdW and BEEF-vdW are single points on those. These calculations missed our marks against measured monolayers, as their changes of work function are off by 69 to 87%, mostly too negative, and their energies are unchecked. A second, harder search of 55 random layers found a packing over 0.1 eV lower for 3 of them, by up to 0.3 eV (16%). It moved their changes of work function, which depend strongly on the packing, by about 0.14 eV (12%) on average, and by up to 1.6 eV."], "members": [{"member": "R–COOH → RCOO* + H*", "note": "Not every molecule has a bond to the face, going by distances. Protons moved as it relaxed. In each cell the molecules have given 2 to the face, where by the equation they give 3. The values are of the relaxed structure. One of the face's Cu has moved by 1.2 Å under the layer, and the values include that change of the face.", "rev-vdW-DF2": -1.87, "r²SCAN+rVV10": -2.0, "optB88-vdW": -2.26, "BEEF-vdW": -1.49}, {"member": "R–NH₂ → RNH₂*", "note": "Not every molecule has a bond to the face, going by distances. One of the face's Cu has moved by 1.2 Å under the layer, and the values include that change of the face.", "rev-vdW-DF2": -1.86, "r²SCAN+rVV10": -1.96, "optB88-vdW": -2.18, "BEEF-vdW": -1.46}, {"member": "R–OH → RO* + H*", "note": "Not every molecule has a bond to the face, going by distances. Protons moved as it relaxed. In each cell the molecules have given none to the face, where by the equation they give 3. The values are of the relaxed structure. One of the face's Cu has moved by 1.8 Å under the layer, and the values include that change of the face.", "rev-vdW-DF2": -1.63, "r²SCAN+rVV10": -1.72, "optB88-vdW": -1.95, "BEEF-vdW": -1.26}, {"member": "R–SH → RS* + H*", "note": "The molecules have pulled 2 Cu a cell out of the face, so they may go on to etch it.", "rev-vdW-DF2": -2.24, "r²SCAN+rVV10": -2.38, "optB88-vdW": -2.55, "BEEF-vdW": -1.88}, {"member": "R–SO₃H → RSO₃* + H*", "note": "Not every molecule has a bond to the face, going by distances. Protons moved as it relaxed. In each cell the molecules have given 2 to the face, where by the equation they give 3. The values are of the relaxed structure. One of the face's Cu has moved by 1.7 Å under the layer, and the values include that change of the face.", "rev-vdW-DF2": -2.13, "r²SCAN+rVV10": -2.3, "optB88-vdW": -2.54, "BEEF-vdW": -1.88}], "agreement": {"margin": 0.1, "all methods": {"on_each_member's_sign": {"agree": 5, "disagree": 0}, "on_each_pair's_order": {"agree": 8, "disagree": 0, "too_close_to_tell": 2}}, "r²SCAN+rVV10 against rev-vdW-DF2": {"on_each_member's_sign": {"agree": 5, "disagree": 0}, "on_each_pair's_order": {"agree": 8, "disagree": 0, "too_close_to_tell": 2}, "mean_difference": -0.126, "mean_absolute_difference_as_percent_of_the_mean_size": 6.5, "mean_absolute_difference_in_changes_between_members_as_percent_of_their_mean_size": 13.4}, "optB88-vdW against rev-vdW-DF2": {"on_each_member's_sign": {"agree": 5, "disagree": 0}, "on_each_pair's_order": {"agree": 8, "disagree": 0, "too_close_to_tell": 2}, "mean_difference": -0.35, "mean_absolute_difference_as_percent_of_the_mean_size": 18.0, "mean_absolute_difference_in_changes_between_members_as_percent_of_their_mean_size": 18.1}, "BEEF-vdW against rev-vdW-DF2": {"on_each_member's_sign": {"agree": 5, "disagree": 0}, "on_each_pair's_order": {"agree": 8, "disagree": 0, "too_close_to_tell": 2}, "mean_difference": 0.352, "mean_absolute_difference_as_percent_of_the_mean_size": 18.1, "mean_absolute_difference_in_changes_between_members_as_percent_of_their_mean_size": 21.5}}}, {"quantity": "the change of work function, in eV", "methods_and_checks": ["Plane-wave PAW DFT in VASP 6.6.1, at 0 K with no vibrations. rev-vdW-DF2 relaxed the structures, and r²SCAN+rVV10, optB88-vdW and BEEF-vdW are single points on those. These calculations missed our marks against measured monolayers, as their changes of work function are off by 69 to 87%, mostly too negative, and their energies are unchecked. A second, harder search of 55 random layers found a packing over 0.1 eV lower for 3 of them, by up to 0.3 eV (16%). It moved their changes of work function, which depend strongly on the packing, by about 0.14 eV (12%) on average, and by up to 1.6 eV."], "members": [{"member": "R–COOH → RCOO* + H*", "note": "Not every molecule has a bond to the face, going by distances. Protons moved as it relaxed. In each cell the molecules have given 2 to the face, where by the equation they give 3. The values are of the relaxed structure. One of the face's Cu has moved by 1.2 Å under the layer, and the values include that change of the face.", "rev-vdW-DF2": -1.54, "r²SCAN+rVV10": -1.57, "optB88-vdW": -1.53, "BEEF-vdW": -1.4}, {"member": "R–NH₂ → RNH₂*", "note": "Not every molecule has a bond to the face, going by distances. One of the face's Cu has moved by 1.2 Å under the layer, and the values include that change of the face.", "rev-vdW-DF2": -2.47, "r²SCAN+rVV10": -2.5, "optB88-vdW": -2.48, "BEEF-vdW": -2.42}, {"member": "R–OH → RO* + H*", "note": "Not every molecule has a bond to the face, going by distances. Protons moved as it relaxed. In each cell the molecules have given none to the face, where by the equation they give 3. The values are of the relaxed structure. One of the face's Cu has moved by 1.8 Å under the layer, and the values include that change of the face.", "rev-vdW-DF2": -1.63, "r²SCAN+rVV10": -1.66, "optB88-vdW": -1.64, "BEEF-vdW": -1.58}, {"member": "R–SH → RS* + H*", "note": "The molecules have pulled 2 Cu a cell out of the face, so they may go on to etch it.", "rev-vdW-DF2": -1.52, "r²SCAN+rVV10": -1.54, "optB88-vdW": -1.52, "BEEF-vdW": -1.42}, {"member": "R–SO₃H → RSO₃* + H*", "note": "Not every molecule has a bond to the face, going by distances. Protons moved as it relaxed. In each cell the molecules have given 2 to the face, where by the equation they give 3. The values are of the relaxed structure. One of the face's Cu has moved by 1.7 Å under the layer, and the values include that change of the face.", "rev-vdW-DF2": -0.52, "r²SCAN+rVV10": -0.51, "optB88-vdW": -0.52, "BEEF-vdW": -0.37}], "agreement": {"margin": 0.3, "all methods": {"on_each_member's_sign": {"agree": 5, "disagree": 0}, "on_each_pair's_order": {"agree": 7, "disagree": 0, "too_close_to_tell": 3}}, "r²SCAN+rVV10 against rev-vdW-DF2": {"on_each_member's_sign": {"agree": 5, "disagree": 0}, "on_each_pair's_order": {"agree": 7, "disagree": 0, "too_close_to_tell": 3}, "mean_difference": -0.02, "mean_absolute_difference_as_percent_of_the_mean_size": 1.6, "mean_absolute_difference_in_changes_between_members_as_percent_of_their_mean_size": 2.2}, "optB88-vdW against rev-vdW-DF2": {"on_each_member's_sign": {"agree": 5, "disagree": 0}, "on_each_pair's_order": {"agree": 7, "disagree": 0, "too_close_to_tell": 3}, "mean_difference": -0.002, "mean_absolute_difference_as_percent_of_the_mean_size": 0.4, "mean_absolute_difference_in_changes_between_members_as_percent_of_their_mean_size": 1.2}, "BEEF-vdW against rev-vdW-DF2": {"on_each_member's_sign": {"agree": 5, "disagree": 0}, "on_each_pair's_order": {"agree": 7, "disagree": 0, "too_close_to_tell": 3}, "mean_difference": 0.098, "mean_absolute_difference_as_percent_of_the_mean_size": 6.4, "mean_absolute_difference_in_changes_between_members_as_percent_of_their_mean_size": 7.2}}}]}